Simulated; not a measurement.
{"formula": "Sr3GaRhO6", "space_group": "R-3c", "property": "surface energy and band edges", "of": {"face": "(1 0 -1 1)", "terminations": ["Sr, with O at 0.11 Å beneath it as cut", "O, with SrGa at 0.28 Å beneath it as cut"]}, "method": {"name": "r²SCAN on a slab", "program": "dft"}, "notes": ["The cut breaks 22.7 Sr–O (2.47 to 2.74 Å), 4.5 Ga–O (2.07 Å) and 2.3 Rh–O (2.04 Å) bonds per nm², for the two new faces together.", "The slab's two sides differ, so its energy and stress are their means, and any pair of numbers is in the order of the terminations.", "The slab is bare and stoichiometric. A learned potential (PET-OMat) chose its cut.", "The remaining notes are on the crystal's structure and ground state.", "In our tests on compounds of Rh, Ir, Pd, Pt or Au with oxygen or a halogen, the gap in r²SCAN was typically 30 to 50% narrower than HSE06's, which may itself be too wide."], "caution": "Some of these results are doubtful; see the notes after them.", "structure": {"cell": {"a": 9.548, "c": 11.073}, "sites": [["Sr", "18e", 0.3707, 0, 0.25], ["Ga", "6a", 0, 0, 0.25], ["Rh", "6b", 0, 0, 0], ["O", "36f", 0.0196, 0.1681, 0.3765]], "relaxed_in": "r²SCAN", "starting_structure": "a guess, made by putting other elements into another crystal's structure, and relaxing or resizing it with learned potentials", "slab": {"atoms": 66, "thickness_A": 19.9, "surface_cell": {"a": 6.63, "b": 6.63, "gamma": 92.0}}}, "values": {"mean_surface_energy_J_per_m2": null, "ionisation_energy_eV": null, "electron_affinity_eV": null}, "ground_state": {"method": "r²SCAN", "program": "dft", "energy_above_hull_meV_per_atom": 0, "magnetic_order": "none"}, "notes_on_the_results": {"notes": ["As cut, the slab has an electric field inside, from a polar cut or from charge that passes between its sides, and it wasn't relaxed. Another termination of this face needn't have one. Such a field tilts a slab's levels, and makes its energy depend on its thickness. So its figures are unreliable, and none is given as a value."], "on_the_method": {"known_error": "None applies, since it gives no value."}}, "run_times": {"this_property": ["The learned potential PET-OMat, first guess at the structure, which DFT may not use (22 atoms): 11 s on 4 vCPUs (Intel Xeon).", "The learned potential PET-OMat, screening and relaxations of candidate slabs, 4 runs: from 89 s (at most 128 atoms, 1 face) to 6.1 min (at most 128 atoms, 12 faces) on 16 vCPUs (AMD EPYC), summing to 14 min.", "r²SCAN relaxation in a fixed cell, 8 runs (cell with vacuum): from 31 s (66 atoms, 6 k-points, 6 steps) to 8.2 min (132 atoms, 16 k-points, 7 steps) on 16 vCPUs (Intel Xeon), summing to 25 min.", "r²SCAN single point, 16 runs: from 9 s (66 atoms, 4 k-points, cell with vacuum) to 11 min (66 atoms, 81 k-points, cell with vacuum) on 16 vCPUs, summing to 46 min.", "r²SCAN single point, 3 runs (22 atoms): from 17 s (4×4×4 k-mesh) to 30 s (72 k-points) on 4 vCPUs (Intel Xeon), summing to 75 s.", "r²SCAN single point with band energies, 3 runs (cell with vacuum): from 90 s (110 atoms, 12 k-points, bands at 17 k-points) to 9.9 min (110 atoms, 54 k-points, bands at 17 k-points) on 16 vCPUs, summing to 17 min.", "r²SCAN single point with band energies (22 atoms, 32 k-points, bands at 1 k-point): 14 s on 4 vCPUs (Intel Xeon).", "HSE06 single point with band energies (22 atoms, 32 k-points, bands at 1 k-point): 32 s on 16 vCPUs (AMD EPYC).", "HSE06 single point, 3 runs (cell with vacuum): from 2.4 min (66 atoms, 4 k-points) to 20 min (88 atoms, 9 k-points) on 16 vCPUs, summing to 29 min.", "Together these used 35 vCPU-hours.", "These runs were for 5 cuts of its faces together."]}}